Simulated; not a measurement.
{"film": "amorphous Ga–Zn oxide (Ga:Zn = 1:1)", "defect": "one H in an oxygen vacancy", "series": "Single H atoms in oxygen vacancies in amorphous Ga–Zn oxide (Ga:Zn = 1:1), from site to site", "method": "Plane-wave PAW DFT in our DFT code, at the one k-point (¼, ¼, ¼) and at the film's own fixed lattice. r²SCAN found the structures, with the middle of a smooth cutoff at 330 eV in the searches and then at 540 eV. HSE06, DD-PBE0 and HISS are single points at those structures, at 510 eV. DD-PBE0 has 1/ε∞ = 0.306 of exact exchange, by the film's calculated ε∞, and HISS is a double range-separated hybrid. An even number of electrons was relaxed without spin, and then tested for a lower magnetic state in r²SCAN, but in the hybrids only at saddles with a narrow gap. \"HSE06, relaxed\" is no single point, but has each structure converged again in HSE06. At each charge DFT relaxed starting structures about the site, and for a full shell that stayed there a learned potential proposed more. The lowest form at the site was taken, which needn't be the lowest in the cell. Where hops were searched, it then settled, step by step, into any lower minimum that it reaches with its electrons kept, either over less than 0.2 eV or, if that minimum is no hop away, by a way no higher than its lowest hop. Values are for the settled form unless they say otherwise. Only forms with the H on metal were searched, and a hydroxyl beside trapped electrons may lie lower. Further electrons count as the defect's if a metal within 4.2 Å of the H has a good share of them, so their trap may be a new bond beside it. Some starts at −1 moved metals or an O by 1 to 3 Å to make room for one, and how fast such a form arises is unknown. The learned potential followed up only the first round of those starts, and only where that gave a new or lower form. A hop moves an O or H by over 1.5 Å to another site, or changes what an H is bonded to. It keeps any trapped electrons at every minimum and saddle on its way, and in r²SCAN has a barrier back of at least 0.15 eV. Its barrier is r²SCAN's highest saddle over the start, with no zero-point energy or correction for images. Where it has several, those within 0.1 eV of that one were tested too, and some lower ones, as where its prefactor is large. Its rate adds the waiting time over any of them that lengthens the wait by a quarter or more in some method. An untested one may still be the slowest. A rate is along that one way, and counts no time in any minimum but the start. A hop's end may fall further. A single hop may be undone, so these aren't the activation energies of diffusion. Climbing-image nudged elastic bands (NEBs) ran towards the likeliest neighbouring minima. A saddle was sought at each hump, and any that converged was relaxed down both sides, until saddles, or NEBs with no hump, joined the two ends, or a few rounds had run. The lowest hops found are given, with each sort of end in turn. Rates are from harmonic transition-state theory with quantum modes and no thermal expansion, times Skodje and Truhlar's tunnelling factor for a parabolic barrier. A prefactor is one saddle's rate divided by exp(−barrier/kT), so it includes the zero-point energy, which the barrier leaves out. Every method's rate has r²SCAN's prefactor, in which any other mode within 15 cm⁻¹ of zero counts as 15. The modes are the whole cell's, at the lower cutoff. Structures and charges are r²SCAN's. In, Ga and Zn count as bonded to O within 2.65, 2.35 and 2.5 Å, and to H within 2.45, 2.2 and 2.25. A bond to O is broken or made if it passes that by 0.15 Å on both sides. Coordinates are in Å from the O, the vacant site, the H or the middle of two H.", "film's_making": "The film is modelled by 8 cubic, periodic and stoichiometric cells of 162 atoms, with no surface and no hydrogen of their own. A learned potential cooled each from a melt, at 10 K/ps from 1,900 to 700 K, at no pressure. r²SCAN relaxed the cells to zero pressure, though a cube keeps a shear stress of about 1 GPa, and aged them: it put a vacancy (neutral, and +2) or a proton at each O, or a hydride beside each metal atom, relaxed, undid that and relaxed again, and kept any form that was over 0.04 eV lower with no O–O or metal–metal bond. A wider search can still find lower ones. A sputtered or ALD film isn't made so, and its structure may differ.", "known_errors": "At 34 sites r²SCAN's search was repeated with twice the effort and another seed. Of their 50 lowest barriers, 37 stayed within 0.05 eV. The rest moved by a median of 24%, and three several-fold, mostly as the defect began in another form. At the full cutoff and with opposite finite differences, 12 hops' r²SCAN prefactors moved by 0.08 of a decade (root mean square; 20%), but the harmonic approximation itself wasn't tested. Converged again in cells eight times as large, in r²SCAN at the lower cutoff, 61 barriers moved by 0.10 eV (root mean square; 12% of their mean), and most where the defect rearranges the film widely. Nine more had saddles whose filled level lay over r²SCAN's conduction edge or within 0.3 eV of it, and at least four of those ionised. Even with their electrons kept at the defect, the nine fell by 25% on average (17% in HSE06 at those structures), and two by over 75%. At the same structures, 31 r²SCAN barriers differed in VASP by 0.05 eV (root mean square; 6%). Against the RPA at the same structures, 36 barriers of defects with H were on average 12% lower in r²SCAN, and 7 to 8% in HSE06 and DD-PBE0, while HISS's scattered by 12%. For 24 of bare vacancies, the root mean square difference was 5% in HSE06 and DD-PBE0, 10% in r²SCAN and 14% in HISS.", "lab_check": "We found no measured barrier or rate that is known to be this defect's, so these values are unchecked. Models of films' anneals and transistors' drift that were built on like calculations have missed their tests against measurements.", "cell": {"atoms": "Ga36 Zn36 O90", "side_Å": 12.66, "film's_density_g/cm³": 5.17}, "site": "cell 6, site 135 (GaZn3), an O that was chosen at random, apart from its cell's others", "charges": [{"charge": "+1", "start": {"vacant_O_site_in_the_perfect_film": {"its_metals_(and_how_many_O_each_has)": "Ga at 1.90 Å (5 O), Zn at 1.95 Å (4 O), Zn at 1.95 Å (4 O), Zn at 1.98 Å (4 O)", "Bader_charge_e": -1.29, "electron's_potential_energy_over_the_mean_at_O_eV": -0.21}, "hydrogen_is": "H on metal", "hydrogen": [{"nearest_O_Å": 2.455, "its_metals": "Zn at 1.72 Å (3 O), Zn at 1.83 Å (3 O), Ga at 2.08 Å (4 O)", "Bader_charge_e": -0.47}]}, "search": "36 relaxations at neighbouring places, 25 NEBs and 26 saddles", "hops": [{"hop": "from H on metal to a hydroxyl", "saddles_on_the_way": 2, "H_moves_Å": [2.72], "film's_change": {"furthest_move": "Ga by 0.89 Å", "move_over_0.5_Å": "1 Ga, 1 Zn and 1 O", "bonds_broken": "1 Ga–O", "bonds_made": "1 Ga–O"}, "saddle": {"its_unstable_mode_moves_most": "H", "hydrogen": [{"nearest_O_Å": 1.581, "its_metals": "Zn at 1.76 Å (3 O), Zn at 1.90 Å (3 O)", "Bader_charge_e": -0.08}], "atoms_within_3.5_Å_of_the_moving_H_xyz": "H 0.00 0.00 0.00; O -1.46 -0.50 0.36; Zn 0.31 1.45 -0.94; Zn 1.60 -0.97 0.33; O 1.57 -0.09 2.13; O -1.50 2.29 -0.60; Zn -2.73 0.72 -0.47; O 0.90 -2.75 0.13; Ga -1.77 -1.86 1.50; Ga 2.15 1.58 1.42; O 0.99 0.96 -2.82; O -0.23 -1.83 -2.67; Zn -1.02 2.93 1.18; O 0.80 2.69 1.94", "imaginary_wavenumber_cm⁻¹": 1053}, "end": {"hydrogen_is": "a hydroxyl", "hydrogen": [{"nearest_O_Å": 0.97, "next_O_Å": 2.61, "between_those_O_Å": 3.41, "nearest_O's_metals": "Ga at 1.86 Å (4 O), Zn at 2.08 Å (4 O)", "Bader_charge_e": 0.59}], "trapped_electrons": {"of_the_highest_filled_level": "Zn with 3 O has 13% (and gains 0.37 e), Zn with 3 O has 13% (and gains 0.36 e), Zn with 3 O has 9% (and gains 0.25 e)", "closest_of_those_metals": "Zn–Zn at 2.65 Å, against 3.09 in the perfect film"}}, "end_over_the_start_eV": {"r²SCAN": -0.36, "HSE06": -0.4, "DD-PBE0": -0.34, "HISS": -0.23, "HSE06, relaxed": -0.4}, "barrier_eV": {"r²SCAN": 1.21, "HSE06": 1.36, "DD-PBE0": 1.48, "HISS": 1.65, "HSE06, relaxed": 1.36}, "barrier's_range_across_methods": {"eV": 0.44, "percent_of_their_mean": 31}, "zero-point_change_eV": -0.1, "rates": {"100 °C": {"prefactor_THz": 420.0, "log10_of_the_rate_per_second": {"r²SCAN": -1.7, "HSE06": -3.8, "DD-PBE0": -5.4, "HISS": -7.7, "HSE06, relaxed": -3.8}, "range_in_decades": 6.0, "H's_rate_over_D's": 2.6}, "250 °C": {"prefactor_THz": 170.0, "log10_of_the_rate_per_second": {"r²SCAN": 2.6, "HSE06": 1.1, "DD-PBE0": -0.1, "HISS": -1.7, "HSE06, relaxed": 1.1}, "range_in_decades": 4.3, "H's_rate_over_D's": 1.9}, "400 °C": {"prefactor_THz": 120.0, "log10_of_the_rate_per_second": {"r²SCAN": 5.0, "HSE06": 3.9, "DD-PBE0": 3.0, "HISS": 1.7, "HSE06, relaxed": 3.9}, "range_in_decades": 3.3, "H's_rate_over_D's": 1.7}}}, {"hop": "from H on metal to a hydroxyl", "saddles_on_the_way": 1, "H_moves_Å": [3.53], "film's_change": {"furthest_move": "Zn by 1.40 Å", "move_over_0.5_Å": "1 Zn", "bonds_broken": "1 Zn–O", "bonds_made": "1 Zn–O"}, "saddle": {"its_unstable_mode_moves_most": "H", "hydrogen": [{"nearest_O_Å": 1.466, "its_metals": "Zn at 1.74 Å (3 O), Zn at 1.76 Å (3 O)", "Bader_charge_e": 0.0}], "atoms_within_3.5_Å_of_the_moving_H_xyz": "H 0.00 0.00 0.00; O 0.73 -1.00 -0.79; Zn 0.15 1.73 0.07; Zn -0.55 -0.21 1.66; Ga 2.08 -1.39 0.42; O 1.35 -0.92 2.04; O 1.81 1.91 -0.84; O -1.61 1.93 -1.23; Ga 0.75 -0.88 -2.61; O -1.55 -1.86 1.57; O -2.72 -0.86 -1.03; Zn -1.81 -2.44 -0.31; Zn -2.17 0.41 -2.37; O -0.37 0.41 -3.28", "imaginary_wavenumber_cm⁻¹": 992}, "end": {"hydrogen_is": "a hydroxyl", "hydrogen": [{"nearest_O_Å": 1.037, "next_O_Å": 1.51, "between_those_O_Å": 2.54, "nearest_O's_metals": "Ga at 1.87 Å (4 O), Ga at 1.91 Å (4 O)", "Bader_charge_e": 0.62}], "trapped_electrons": {"of_the_highest_filled_level": "Zn with 3 O has 13% (and gains 0.31 e), Zn with 3 O has 13% (and gains 0.46 e), Ga with 4 O has 8% (and gains 0.36 e)", "closest_of_those_metals": "Zn–Ga at 2.63 Å, against 2.83 in the perfect film"}}, "end_over_the_start_eV": {"r²SCAN": 0.17, "HSE06": 0.13, "DD-PBE0": 0.2, "HISS": 0.36, "HSE06, relaxed": 0.13}, "barrier_eV": {"r²SCAN": 1.39, "HSE06": 1.55, "DD-PBE0": 1.64, "HISS": 1.78, "HSE06, relaxed": 1.54}, "barrier's_range_across_methods": {"eV": 0.4, "percent_of_their_mean": 25}, "zero-point_change_eV": -0.05, "rates": {"100 °C": {"prefactor_THz": 35.0, "log10_of_the_rate_per_second": {"r²SCAN": -5.2, "HSE06": -7.3, "DD-PBE0": -8.7, "HISS": -10.5, "HSE06, relaxed": -7.3}, "range_in_decades": 5.3, "H's_rate_over_D's": 2.1}, "250 °C": {"prefactor_THz": 20.0, "log10_of_the_rate_per_second": {"r²SCAN": 0.0, "HSE06": -1.6, "DD-PBE0": -2.5, "HISS": -3.8, "HSE06, relaxed": -1.5}, "range_in_decades": 3.8, "H's_rate_over_D's": 1.7}, "400 °C": {"prefactor_THz": 17.0, "log10_of_the_rate_per_second": {"r²SCAN": 2.8, "HSE06": 1.6, "DD-PBE0": 0.9, "HISS": -0.1, "HSE06, relaxed": 1.7}, "range_in_decades": 3.0, "H's_rate_over_D's": 1.5}}}, {"hop": "H moves among the metals", "saddles_on_the_way": 1, "H_moves_Å": [4.31], "film's_change": {"furthest_move": "Zn by 0.92 Å", "move_over_0.5_Å": "2 Zn"}, "saddle": {"its_unstable_mode_moves_most": "H", "hydrogen": [{"nearest_O_Å": 2.583, "its_metals": "Zn at 1.58 Å (3 O)", "Bader_charge_e": -0.37}], "atoms_within_3.5_Å_of_the_moving_H_xyz": "H 0.00 0.00 0.00; Zn 0.71 -0.07 1.41; Ga 2.39 0.82 -0.18; O 1.35 1.65 -1.46; O 2.40 -0.96 0.52; O -1.60 -1.87 1.05; Zn -0.87 1.99 1.62; O -2.54 0.43 -0.92; O 1.94 1.55 1.45; O -0.44 0.52 2.82; Zn 1.60 -2.38 -0.62; O 0.12 -2.30 -1.89; Ga -2.84 -1.25 -0.14; Ga 0.28 -1.09 -3.26; O -0.35 3.41 0.54; Ga -2.08 1.31 -2.46", "imaginary_wavenumber_cm⁻¹": 88}, "end": {"hydrogen_is": "H on metal", "hydrogen": [{"nearest_O_Å": 2.573, "its_metals": "Zn at 1.66 Å (3 O), Zn at 1.77 Å (3 O)", "Bader_charge_e": -0.41}]}, "end_over_the_start_eV": {"r²SCAN": 1.95, "HSE06": 2.0, "DD-PBE0": 2.0, "HISS": 2.02, "HSE06, relaxed": 2.0}, "barrier_eV": {"r²SCAN": 2.22, "HSE06": 2.27, "DD-PBE0": 2.28, "HISS": 2.3, "HSE06, relaxed": 2.28}, "barrier's_range_across_methods": {"eV": 0.08, "percent_of_their_mean": 4}, "zero-point_change_eV": 0.01, "rates": {"100 °C": {"prefactor_THz": 10.0, "log10_of_the_rate_per_second": {"r²SCAN": -16.9, "HSE06": -17.7, "DD-PBE0": -17.7, "HISS": -18.0, "HSE06, relaxed": -17.7}, "range_in_decades": 1.1, "H's_rate_over_D's": 1.0}, "250 °C": {"prefactor_THz": 13.0, "log10_of_the_rate_per_second": {"r²SCAN": -8.2, "HSE06": -8.8, "DD-PBE0": -8.8, "HISS": -9.0, "HSE06, relaxed": -8.8}, "range_in_decades": 0.8, "H's_rate_over_D's": 1.0}, "400 °C": {"prefactor_THz": 14.0, "log10_of_the_rate_per_second": {"r²SCAN": -3.4, "HSE06": -3.9, "DD-PBE0": -3.9, "HISS": -4.1, "HSE06, relaxed": -3.9}, "range_in_decades": 0.6, "H's_rate_over_D's": 1.0}}}]}], "note_on_the_runs": "A run of rough relaxations has up to four, with the time of all and the steps of the longest.", "run_times": ["rough r²SCAN relaxations of a search, in our DFT code, 9 runs (162 atoms): 310 to 661 s each on 4 vCPUs (AMD EPYC, Intel Xeon).", "rough r²SCAN bands, with their saddles and descents, in our DFT code, 15 runs (162 atoms): 378 to 1,347 s each on 8 vCPUs (AMD EPYC, Intel Xeon).", "rough r²SCAN bands, with their saddles and descents, in our DFT code, 10 runs (162 atoms): 408 to 2,654 s each on 4 vCPUs (AMD EPYC, Intel Xeon).", "r²SCAN saddle search and single point, in our DFT code, 3 runs (162 atoms): 402 to 1,984 s each on 8 vCPUs (Intel Xeon).", "single points in HSE06, DD-PBE0, HISS, with the search for lower states, in our DFT code, 6 runs (162 atoms): 38 to 53 s each on one H100.", "HSE06 saddle search and single point, in our DFT code, 3 runs (162 atoms): 28 to 32 s each on one H100.", "r²SCAN relaxation and single point, in our DFT code, 3 runs (162 atoms): 328 to 572 s each on 8 vCPUs (Intel Xeon).", "HSE06 relaxation and single point, in our DFT code, 3 runs (162 atoms): 23 to 26 s each on one H100.", "the whole cell's rough r²SCAN force constants, by finite differences, in our DFT code, 4 runs (162 atoms): 165 to 211 s each on one H100."]}